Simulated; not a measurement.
{"material": "C2/c CaAl₄O₇(100) on Pnma SrCaSn(100)", "family": "junctions of semiconductors and insulators", "design": {"substrate": "SrCaSn", "film": "CaAl4O7", "fit": 1}, "method": "One abrupt interface between two stoichiometric slabs in vacuum, at 0 K, with the film strained to the substrate. Indices are on the axes of each space group's standard setting. Each crystal was relaxed beforehand in r²SCAN+rVV10 in VASP. The learned potential PET-MAD ranked its faces and endings, and with D3 chose the arrangement, and but for magnetic metals and some other magnets set the film's thinning and inner displacements and each slab's far face, which DFT holds as they are. r²SCAN+rVV10 in our DFT code (PAW, 480 eV, dipole correction) relaxed up to 6 Å on each side of the interface, and the same atoms of each slab alone, for up to three pairs of endings. The values are those of the pair with the highest work of separation less the cost of its two cuts, which is the potential's less what the bare slabs gain in DFT. Band edges are those of the unstrained bulk crystals in HSE06, plus any spin–orbit shift from r²SCAN in VASP, lined up by the atoms' potentials in each slab's middle, and followed to the interface along any field there.", "check_against_measurements": {"summary": "The valence offsets were compared with published measurements on 103 pairs, whatever face was measured, and the conduction offsets on 40, many of them derived from measured gaps. They were 0.91 and 0.93 eV off (root mean square). Half of the valence offsets were within 0.38 eV, but 19 missed by over 1 eV, and the worst by 3.9 eV. Sorted afterwards, those with a face that is said to be made neutral by a partly filled plane, or with a warning of a field, did no better than predicting no change, and those with a gap of over 6 eV were about 1.2 eV off. The work and the dipole are unchecked. About a fifth of the library was added after this comparison: most of its magnets, ordered alloys and semimetals, every crystal of over 24 atoms, and those with Pr, Nd or a noble gas.", "properties": {"valence offset": {"bar": "missed, with a mean error in a change of 0.92 eV, against a bar of 0.35 and 1.76 for predicting no change", "least_change_taken_as_resolved": "0.95 eV"}, "conduction offset": {"bar": "missed, with a mean error in a change of 0.70 eV, against a bar of 0.35 and 1.42 for predicting no change", "least_change_taken_as_resolved": "0.95 eV"}}}, "warnings": ["Nothing tests how far the two crystals would react in time, or whether this interface could be grown. Other faces, endings or oxygen contents can give very different values."], "caution": "Some of these results are doubtful; see the notes after them.", "substrate": {"formula": "SrCaSn", "space_group": "Pnma", "lattice_lengths_A": [8.417, 5.141, 9.607], "face": "(100)", "cells_in_the_ending": 1, "outer_planes_before_relaxing": "Sr, Ca at 1.1 Å, Sn₂ at 1.9 Å, Ca at 2.8 Å", "on_the_relaxed_bare_face": "each element's outermost atom lies at a depth of 0.0 Å for Sr, 0.6 Å for Ca and 1.3 Å for Sn", "hse06_gap_eV": 0.62, "r2scan_rvv10_gap_without_spin_orbit_coupling_eV": 0.57, "spin_orbit_coupling_included": true, "bare_ionisation_energy_eV": 2.39, "bare_electron_affinity_eV": 1.77}, "film": {"formula": "CaAl4O7", "space_group": "C2/c", "lattice_lengths_A": [12.825, 8.862, 5.441], "face": "(100)", "cells_in_the_ending": 1, "outer_planes_before_relaxing": "CaO, Al₂O₄ at 1.4 Å, Al₂ at 2.0 Å, O₂ at 2.4 Å (the cut goes through a plane of Ca₂O₂, and leaves it partly filled, with CaO)", "on_the_relaxed_bare_face": "each element's outermost atom lies at a depth of 0.0 Å for O, 0.3 Å for Ca and 1.0 Å for Al", "note": "The lattice lengths are the unstrained crystal's, and the bare levels the strained film's.", "hse06_gap_eV": 5.88, "r2scan_rvv10_gap_without_spin_orbit_coupling_eV": 4.73, "spin_orbit_coupling_included": false, "bare_ionisation_energy_eV": 6.95, "bare_electron_affinity_eV": 1.07}, "fit": "2 cells of CaAl₄O₇(100) on 2 of SrCaSn(100), with [011] along [010], in 98.8 Å² and 216 atoms; the film is strained by +4.8% and −2.3% in the plane and −0.9% along its normal", "values": {"valence_offset_eV": -4.99, "conduction_offset_eV": 0.27, "work_of_separation_J_per_m2": 1.0, "shortest_distance_across_A": 2.18, "interface_dipole_eV": -0.43, "alignment": "straddling (type I), with the lower conduction edge in SrCaSn and the higher valence edge in SrCaSn"}, "standard_errors": {}, "definitions": {"valence_offset_eV": "The film's valence edge less the substrate's.", "conduction_offset_eV": "The film's conduction edge less the substrate's.", "work_of_separation_J_per_m2": "The energy to part the interface into two relaxed slabs, with the film still strained.", "shortest_distance_across_A": "The shortest distance between an atom of the substrate and one of the film.", "interface_dipole_eV": "How far joining raises the film's levels against the substrate's, from where a common vacuum level puts them."}, "search": ["the learned potential PET-MAD, with D3's dispersion, relaxed 32 placings, and has a work of separation of 1.16 J/m² for this one", "SrCaSn ends, before relaxing and in one cell of its face, in Sr, Ca at 1.1 Å, Sn₂ at 1.9 Å, Ca at 2.8 Å", "CaAl₄O₇ ends, before relaxing and in one cell of its face, in CaO, Al₂O₄ at 1.4 Å, Al₂ at 2.0 Å, O₂ at 2.4 Å (the cut goes through a plane of Ca₂O₂, and leaves it partly filled, with CaO)"], "other_endings": [], "bonding": "shortest distance across 2.18 Å (O–Ca, the film's atom first); contacts within 1.17 times their covalent radii and 0.7 Å of both atoms' shortest: O–Ca 3.0 per nm² at 2.18–2.48 Å, O–Sr 5.1 per nm² at 2.54–2.97 Å, Ca–Sn 2.0 per nm² at 2.96–3.27 Å, Al–Sn 1.0 per nm² at 2.98 Å, Al–Sr 1.0 per nm² at 3.19 Å, Ca–Sr 1.0 per nm² at 3.25 Å", "structure": {"cell_A": [[-10.282, 0.0, 0.0], [-5.141, -9.607, 0.0], [0.0, 0.0, 56.0]], "symbols": "Sr Ca Sn Sn Ca Sr Sr Ca Sn Sn Ca Sr Sr Ca Sn Sn Ca Sr Sr Ca Sn Sn Ca Sr Sr Ca Sn Sn Ca Sr Sr Ca Sn Sn Ca Sr Sr Ca Sn Sn Ca Sr Sr Ca Sn Sn Ca Sr Sr Ca Sn Sn Ca Sr Sr Ca Sn Sn Ca Sr Sr Ca Sn Sn Ca Sr Sr Ca Sn Sn Ca Sr Ca O O O O O Al Al Al Al O O O O Al Al Al Al O O O O Ca Ca O O O O O O Al Al Al Al O O O O Al Al Al Al O O O O Ca Ca O O O O O O Al Al Al Al O O O O Al Al Al Al O O O O Ca O Ca O O O O O Al Al Al Al O O O O Al Al Al Al O O O O Ca Ca O O O O O O Al Al Al Al O O O O Al Al Al Al O O O O Ca Ca O O O O O O Al Al Al Al O O O O Al Al Al Al O O O O Ca O", "substrate_atoms": 72, "positions_from_the_learned_potential_A": [[-9.0, -1.72, 6.55], [-9.0, -5.65, 7.19], [-6.43, -3.66, 7.81], [-9.0, -8.51, 8.4], [-6.42, -0.55, 9.04], [-6.43, -6.52, 10.01], [-8.99, -3.03, 10.44], [-9.0, -8.91, 11.55], [-6.43, -1.05, 12.25], [-9.0, -5.86, 12.49], [-6.43, -4.12, 13.22], [-6.43, -7.86, 14.29], [-9.0, -1.75, 14.66], [-9.0, -5.48, 15.73], [-6.43, -3.75, 16.46], [-9.0, -8.55, 16.7], [-6.43, -0.68, 17.43], [-6.43, -6.56, 18.5], [-9.0, -3.05, 18.87], [-9.0, -8.93, 19.94], [-6.43, -1.05, 20.67], [-9.0, -5.86, 20.91], [-6.43, -4.12, 21.64], [-6.43, -7.86, 22.71], [-9.0, -1.75, 23.07], [-9.0, -5.48, 24.15], [-6.43, -3.75, 24.88], [-9.0, -8.55, 25.11], [-6.49, -0.7, 25.84], [-6.33, -6.69, 26.89], [-9.13, -3.03, 27.4], [-9.06, -8.95, 28.18], [-6.25, -1.15, 28.88], [-9.12, -5.82, 29.22], [-6.26, -4.04, 29.77], [-6.92, -7.65, 30.64], [-3.86, -1.72, 6.55], [-3.86, -5.65, 7.19], [-11.57, -3.66, 7.81], [-14.14, -8.51, 8.4], [-1.28, -0.55, 9.04], [-11.57, -6.52, 10.01], [-3.85, -3.03, 10.44], [-14.14, -8.91, 11.55], [-1.29, -1.05, 12.25], [-3.86, -5.86, 12.49], [-11.57, -4.12, 13.22], [-11.57, -7.86, 14.29], [-3.86, -1.75, 14.66], [-3.86, -5.48, 15.73], [-11.57, -3.75, 16.46], [-14.14, -8.55, 16.7], [-1.29, -0.68, 17.43], [-11.57, -6.56, 18.5], [-3.86, -3.05, 18.87], [-14.14, -8.93, 19.94], [-1.29, -1.05, 20.67], [-3.86, -5.86, 20.91], [-11.57, -4.12, 21.64], [-11.57, -7.86, 22.71], [-3.86, -1.75, 23.07], [-3.86, -5.48, 24.15], [-11.57, -3.75, 24.88], [-14.14, -8.55, 25.11], [-1.23, -0.66, 25.8], [-11.71, -6.64, 27.11], [-3.73, -2.95, 27.27], [-13.93, -9.25, 29.42], [-1.35, -1.07, 28.9], [-3.98, -6.22, 30.25], [-11.83, -4.28, 30.73], [-10.6, -9.03, 31.71], [-6.49, -7.16, 49.05], [-8.74, -7.53, 49.45], [-4.43, -7.68, 48.46], [-5.25, -5.21, 48.7], [-7.7, -5.67, 47.85], [-12.64, -5.53, 48.57], [-9.26, -6.3, 48.21], [-11.74, -4.12, 48.4], [-6.5, -4.4, 47.84], [-3.89, -6.05, 48.03], [-10.13, -4.74, 47.73], [-2.21, -2.89, 47.33], [-6.15, -3.99, 46.16], [-4.14, -5.97, 46.18], [-9.76, -4.56, 45.86], [-2.15, -2.98, 45.6], [-4.51, -7.52, 45.31], [-4.82, -4.59, 45.2], [-6.19, -8.0, 45.4], [-3.69, -3.32, 44.92], [-9.34, -6.14, 45.19], [-11.32, -4.23, 45.16], [-4.11, -1.37, 43.83], [-7.55, -6.7, 43.71], [-6.23, -2.7, 43.78], [-5.44, -5.37, 43.77], [-2.32, -1.89, 42.38], [-7.95, -8.62, 42.38], [-2.81, -4.89, 42.34], [-7.88, -4.85, 42.3], [-4.48, -5.39, 42.29], [-6.72, -3.55, 42.31], [-12.15, -3.5, 41.82], [-9.52, -5.1, 41.78], [-5.25, -4.03, 41.4], [-4.83, -6.92, 41.43], [-11.97, -3.26, 40.05], [-9.83, -5.17, 40.02], [-5.08, -3.79, 39.64], [-5.14, -6.99, 39.67], [-2.47, -1.9, 39.16], [-7.94, -8.54, 39.14], [-4.13, -2.4, 39.11], [-6.78, -7.25, 39.15], [-4.63, -5.4, 39.07], [-6.71, -3.48, 39.07], [-7.1, -5.4, 37.74], [-13.11, -5.92, 37.63], [-9.22, -6.73, 37.69], [-11.0, -4.59, 37.68], [-5.33, -5.97, 36.23], [-5.82, -3.08, 36.25], [-8.42, -4.17, 36.09], [-3.19, -4.07, 36.29], [-10.08, -4.68, 36.2], [-2.06, -2.78, 36.27], [-4.81, -7.53, 35.6], [-4.79, -4.37, 35.71], [-8.26, -8.08, 35.33], [-2.69, -1.34, 35.29], [-4.55, -7.23, 33.82], [-4.86, -4.37, 33.94], [-7.94, -7.77, 33.62], [-3.1, -1.3, 33.53], [-5.29, -5.76, 32.8], [-5.69, -3.0, 33.14], [-6.91, -6.52, 32.95], [-4.74, -1.54, 33.04], [-7.61, -9.35, 32.88], [-2.03, -2.49, 32.79], [-8.43, -4.85, 32.32], [-6.32, -4.1, 31.94], [-9.06, -2.36, 49.05], [-11.31, -2.73, 49.45], [-7.0, -2.88, 48.46], [-7.82, -0.41, 48.7], [-10.27, -0.87, 47.85], [-4.93, -0.73, 48.57], [-1.55, -1.49, 48.21], [-9.17, -8.93, 48.4], [-14.21, -9.21, 47.84], [-6.46, -1.25, 48.03], [-7.56, -9.54, 47.73], [-9.92, -7.7, 47.33], [-13.87, -8.79, 46.16], [-6.71, -1.17, 46.18], [-7.19, -9.36, 45.86], [-9.86, -7.78, 45.6], [-7.08, -2.71, 45.31], [-12.53, -9.4, 45.2], [-8.76, -3.19, 45.4], [-11.4, -8.12, 44.92], [-1.62, -1.34, 45.19], [-8.75, -9.03, 45.16], [-11.83, -6.18, 43.83], [-10.12, -1.89, 43.71], [-13.94, -7.5, 43.78], [-8.01, -0.57, 43.77], [-10.03, -6.7, 42.38], [-10.52, -3.81, 42.38], [-5.38, -0.09, 42.34], [-0.17, -0.04, 42.3], [-7.05, -0.59, 42.29], [-14.43, -8.36, 42.31], [-9.58, -8.31, 41.82], [-1.8, -0.3, 41.78], [-12.97, -8.83, 41.4], [-7.4, -2.12, 41.43], [-9.4, -8.07, 40.05], [-2.11, -0.37, 40.02], [-12.79, -8.59, 39.64], [-7.71, -2.19, 39.67], [-10.18, -6.71, 39.16], [-10.51, -3.74, 39.14], [-11.84, -7.21, 39.11], [-9.35, -2.45, 39.15], [-7.2, -0.59, 39.07], [-14.42, -8.28, 39.07], [-9.67, -0.59, 37.74], [-5.4, -1.12, 37.63], [-1.5, -1.92, 37.69], [-8.43, -9.4, 37.68], [-7.87, -1.18, 36.37], [-13.51, -7.84, 36.29], [-5.78, -8.94, 36.09], [-10.87, -8.91, 36.16], [-7.44, -9.43, 36.21], [-9.72, -7.62, 36.25], [-7.44, -2.75, 35.72], [-12.54, -9.18, 35.75], [-10.96, -3.36, 35.31], [-10.46, -6.21, 35.32], [-7.22, -2.47, 33.92], [-13.04, -9.41, 34.08], [-10.96, -3.23, 33.59], [-10.84, -6.4, 33.56], [-8.27, -1.23, 33.14], [-13.6, -8.1, 32.87], [-9.64, -2.29, 32.97], [-12.06, -7.33, 32.83], [-10.75, -4.79, 32.85], [-9.42, -7.19, 32.93], [-0.67, -0.84, 31.83], [-13.9, -9.6, 31.84]], "relaxed_positions_A": [[-9.0, -1.72, 6.55], [-9.0, -5.65, 7.19], [-6.43, -3.66, 7.81], [-9.0, -8.51, 8.4], [-6.42, -0.55, 9.04], [-6.43, -6.52, 10.01], [-8.99, -3.03, 10.44], [-9.0, -8.91, 11.55], [-6.43, -1.05, 12.25], [-9.0, -5.86, 12.49], [-6.43, -4.12, 13.22], [-6.43, -7.86, 14.29], [-9.0, -1.75, 14.66], [-9.0, -5.48, 15.73], [-6.43, -3.75, 16.46], [-9.0, -8.55, 16.7], [-6.43, -0.68, 17.43], [-6.43, -6.56, 18.5], [-9.0, -3.05, 18.87], [-9.0, -8.93, 19.94], [-6.43, -1.05, 20.67], [-9.0, -5.86, 20.91], [-6.43, -4.12, 21.64], [-6.43, -7.86, 22.71], [-9.0, -1.75, 23.07], [-9.0, -5.48, 24.15], [-6.43, -3.75, 24.88], [-9.0, -8.55, 25.11], [-6.5, -0.71, 25.84], [-6.34, -6.67, 26.84], [-9.14, -3.03, 27.38], [-9.05, -8.96, 28.17], [-6.27, -1.14, 28.92], [-9.12, -5.83, 29.25], [-6.32, -4.01, 29.77], [-6.85, -7.62, 30.6], [-3.86, -1.72, 6.55], [-3.86, -5.65, 7.19], [-11.57, -3.66, 7.81], [-14.14, -8.51, 8.4], [-1.28, -0.55, 9.04], [-11.57, -6.52, 10.01], [-3.85, -3.03, 10.44], [-14.14, -8.91, 11.55], [-1.29, -1.05, 12.25], [-3.86, -5.86, 12.49], [-11.57, -4.12, 13.22], [-11.57, -7.86, 14.29], [-3.86, -1.75, 14.66], [-3.86, -5.48, 15.73], [-11.57, -3.75, 16.46], [-14.14, -8.55, 16.7], [-1.29, -0.68, 17.43], [-11.57, -6.56, 18.5], [-3.86, -3.05, 18.87], [-14.14, -8.93, 19.94], [-1.29, -1.05, 20.67], [-3.86, -5.86, 20.91], [-11.57, -4.12, 21.64], [-11.57, -7.86, 22.71], [-3.86, -1.75, 23.07], [-3.86, -5.48, 24.15], [-11.57, -3.75, 24.88], [-14.14, -8.55, 25.11], [-1.24, -0.66, 25.8], [-11.7, -6.65, 27.07], [-3.74, -3.0, 27.28], [-13.95, -9.23, 29.37], [-1.38, -1.09, 28.92], [-3.99, -6.14, 30.08], [-11.78, -4.31, 30.64], [-10.46, -9.02, 31.62], [-6.47, -7.16, 49.03], [-8.72, -7.53, 49.42], [-4.41, -7.68, 48.44], [-5.23, -5.2, 48.68], [-7.67, -5.67, 47.82], [-12.62, -5.53, 48.54], [-9.24, -6.29, 48.18], [-11.72, -4.12, 48.38], [-6.48, -4.4, 47.82], [-3.87, -6.05, 48.0], [-10.11, -4.73, 47.71], [-2.19, -2.89, 47.31], [-6.13, -3.99, 46.14], [-4.12, -5.97, 46.15], [-9.74, -4.55, 45.84], [-2.13, -2.97, 45.57], [-4.49, -7.51, 45.29], [-4.8, -4.59, 45.18], [-6.17, -7.99, 45.37], [-3.67, -3.31, 44.9], [-9.32, -6.14, 45.16], [-11.3, -4.22, 45.13], [-4.09, -1.37, 43.81], [-7.53, -6.69, 43.69], [-6.21, -2.7, 43.75], [-5.42, -5.37, 43.74], [-2.3, -1.89, 42.36], [-7.93, -8.61, 42.36], [-2.79, -4.89, 42.32], [-7.86, -4.84, 42.28], [-4.46, -5.39, 42.27], [-6.7, -3.55, 42.29], [-12.13, -3.5, 41.79], [-9.5, -5.1, 41.76], [-5.23, -4.02, 41.38], [-4.81, -6.92, 41.41], [-11.95, -3.26, 40.03], [-9.81, -5.17, 40.0], [-5.06, -3.78, 39.61], [-5.12, -6.99, 39.65], [-2.45, -1.9, 39.14], [-7.92, -8.54, 39.12], [-4.11, -2.4, 39.09], [-6.76, -7.24, 39.13], [-4.61, -5.39, 39.05], [-6.68, -3.47, 39.05], [-7.08, -5.39, 37.72], [-13.09, -5.92, 37.6], [-9.2, -6.72, 37.66], [-10.98, -4.59, 37.65], [-5.3, -5.95, 36.25], [-5.82, -3.09, 36.28], [-8.41, -4.15, 36.11], [-3.19, -4.05, 36.32], [-10.08, -4.66, 36.17], [-2.05, -2.76, 36.23], [-4.79, -7.51, 35.58], [-4.78, -4.36, 35.69], [-8.23, -8.04, 35.32], [-2.7, -1.32, 35.3], [-4.51, -7.18, 33.81], [-4.86, -4.34, 33.94], [-7.9, -7.74, 33.61], [-3.11, -1.29, 33.52], [-5.26, -5.7, 32.74], [-5.7, -2.97, 33.11], [-6.86, -6.52, 32.94], [-4.75, -1.5, 33.05], [-7.62, -9.33, 32.9], [-2.03, -2.47, 32.82], [-8.45, -4.88, 32.3], [-6.3, -4.14, 31.95], [-9.04, -2.35, 49.03], [-11.29, -2.73, 49.42], [-6.98, -2.88, 48.44], [-7.8, -0.4, 48.68], [-10.25, -0.87, 47.82], [-4.91, -0.73, 48.54], [-1.53, -1.49, 48.18], [-9.15, -8.92, 48.38], [-14.19, -9.2, 47.82], [-6.44, -1.25, 48.0], [-7.54, -9.54, 47.71], [-9.9, -7.69, 47.31], [-13.85, -8.79, 46.14], [-6.69, -1.17, 46.15], [-7.16, -9.36, 45.84], [-9.84, -7.78, 45.57], [-7.06, -2.71, 45.29], [-12.51, -9.39, 45.18], [-8.74, -3.19, 45.37], [-11.38, -8.12, 44.9], [-1.6, -1.33, 45.16], [-8.73, -9.03, 45.13], [-11.81, -6.17, 43.81], [-10.1, -1.89, 43.69], [-13.92, -7.5, 43.75], [-7.99, -0.57, 43.74], [-10.01, -6.69, 42.36], [-10.5, -3.81, 42.36], [-5.36, -0.08, 42.32], [-0.15, -0.04, 42.28], [-7.03, -0.58, 42.27], [-14.41, -8.35, 42.29], [-9.56, -8.3, 41.79], [-1.78, -0.3, 41.76], [-12.95, -8.83, 41.38], [-7.38, -2.12, 41.41], [-9.38, -8.06, 40.03], [-2.09, -0.37, 40.0], [-12.77, -8.59, 39.61], [-7.69, -2.18, 39.65], [-10.16, -6.7, 39.14], [-10.49, -3.74, 39.12], [-11.82, -7.2, 39.09], [-9.33, -2.44, 39.13], [-7.18, -0.59, 39.05], [-14.4, -8.28, 39.05], [-9.65, -0.59, 37.72], [-5.38, -1.11, 37.6], [-1.48, -1.92, 37.66], [-8.41, -9.39, 37.65], [-7.84, -1.18, 36.4], [-13.49, -7.84, 36.3], [-5.75, -8.92, 36.11], [-10.86, -8.9, 36.17], [-7.43, -9.4, 36.18], [-9.72, -7.59, 36.21], [-7.43, -2.73, 35.69], [-12.54, -9.18, 35.73], [-10.96, -3.35, 35.28], [-10.47, -6.19, 35.3], [-7.22, -2.45, 33.91], [-13.12, -9.43, 34.1], [-10.95, -3.24, 33.54], [-10.84, -6.4, 33.53], [-8.28, -1.22, 33.06], [-13.6, -8.11, 32.88], [-9.62, -2.32, 32.92], [-12.02, -7.41, 32.84], [-10.78, -4.8, 32.82], [-9.38, -7.14, 32.95], [-0.71, -0.86, 31.79], [-13.99, -9.55, 31.83]], "largest_force_eV_per_A": 0.058}, "notes_on_the_results": {"warnings": ["In the slab of CaAl₄O₇, the elements' potentials have shifted from the bulk's by amounts that differ by 0.34 eV, and their mean places its edges.", "CaAl₄O₇'s bare levels, and so the dipole, are those of its partly filled plane, and may be far from a real surface's. So may the line-up, where the crystals hardly bond.", "The joined cell has rearranged, moving an atom of Sr in SrCaSn by 1.7 Å, and another search could end elsewhere."]}, "run_times": ["structure search with the learned potential PET-MAD and D3 (216 atoms): 689 s on 16 vCPUs (Intel Xeon).", "r²SCAN+rVV10 potentials and edges of a bulk crystal in our DFT code, 2 runs (12 to 24 atoms): 5 to 11 s each on 16 vCPUs (AMD EPYC).", "HSE06 band edges of a bulk crystal in our DFT code, 2 runs (12 to 24 atoms): 12 to 14 s each on 16 vCPUs (AMD EPYC).", "r²SCAN+rVV10 relaxation of a slab in our DFT code, 3 runs (72 to 216 atoms): 68 to 1,068 s each on 16 vCPUs (AMD EPYC, Intel Xeon).", "r²SCAN+rVV10 single point of a slab in our DFT code, 3 runs (72 to 216 atoms): 65 to 322 s each on 16 vCPUs (Intel Xeon)."]}